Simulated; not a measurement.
{"formula": "La5Y11O24", "space_group": "P1", "property": "effective masses", "method": {"name": "r²SCAN without spin–orbit coupling or phonons, as the bare bands' conductivity masses, averaged over each edge's carriers at 300 K", "program": "The DFT code and BoltzTraP2 26.3.1", "known_error": "We have no test on bands as narrow as its holes', whose masses depend strongly on the functional, and whose real carriers often hop as small polarons, while in our tests the electrons' masses of 12 semiconductors were 8% off HSE06's."}, "notes": ["A carrier's mass is the harmonic mean over directions.", "The distance to the next band is the least at one k-point, among the states within 0.1 eV of the edge.", "Coordinates of k are in the reciprocal axes of the conventional cell.", "The remaining notes are on the crystal's structure and ground state.", "The gap in r²SCAN is typically 20 to 30% too narrow, by our tests."], "values": {"electron_mass_mₑ": 0.66, "electron_masses_by_direction_mₑ": {"at 7° from [1−1−1]": 0.63, "at 16° from [101]": 0.67, "at 19° from the normal to the ac plane": 0.68}, "electron_density_of_states_mass_mₑ": 0.64, "effective_density_of_conduction_states_at_300_K_per_cm3": 1.3e+19, "conduction_bottom_at": "Γ", "distance_to_the_next_conduction_band_eV": 0.55, "hole_mass_mₑ": 5.4, "hole_masses_by_direction_mₑ": {"at 18° from c": 3.4, "at 15° from a": 5.8, "at 15° from the normal to the ac plane": 11}, "hole_density_of_states_mass_mₑ": 6.4, "effective_density_of_valence_states_at_300_K_per_cm3": 4.1e+20, "valence_top_at": "zone-boundary point k = (0.5, 0.5, −0.5)", "distance_to_the_next_valence_band_eV": 0.02}, "structure": {"cell": {"a": 9.34, "b": 9.418, "c": 9.416, "alpha": 109.76, "beta": 109.26, "gamma": 109.17}, "sites": [["La", "1a", 0, 0, 0], ["La", "1a", 0.0267, 0.2216, 0.7461], ["La", "1a", 0.2238, 0.6963, 0.9716], ["La", "1a", 0.2813, 0.2559, 0.4734], ["La", "1a", 0.7163, 0.193, 0.9737], ["Y", "1a", 0.2466, 0.9683, 0.7136], ["Y", "1a", 0.2578, 0.4791, 0.2258], ["Y", "1a", 0.4637, 0.7229, 0.6826], ["Y", "1a", 0.498, 0.9391, 0.438], ["Y", "1a", 0.5018, 0.4409, 0.9419], ["Y", "1a", 0.5405, 0.2291, 0.2623], ["Y", "1a", 0.7435, 0.9661, 0.2191], ["Y", "1a", 0.7478, 0.4769, 0.7197], ["Y", "1a", 0.7767, 0.7494, 0.4628], ["Y", "1a", 0.9619, 0.718, 0.1874], ["Y", "1a", 0.9979, 0.5101, 0.5001], ["O", "1a", 0.0044, 0.9486, 0.7365], ["O", "1a", 0.0089, 0.9915, 0.2624], ["O", "1a", 0.0153, 0.731, 0.445], ["O", "1a", 0.2076, 0.4737, 0.4468], ["O", "1a", 0.2206, 0.716, 0.24], ["O", "1a", 0.2526, 0.2018, 0.6923], ["O", "1a", 0.2576, 0.7458, 0.7498], ["O", "1a", 0.293, 0.244, 0.217], ["O", "1a", 0.3012, 0.4862, 0.0012], ["O", "1a", 0.4726, 0.2109, 0.9951], ["O", "1a", 0.4789, 0.9753, 0.6788], ["O", "1a", 0.4868, 0.954, 0.1903], ["O", "1a", 0.5214, 0.7032, 0.4614], ["O", "1a", 0.5223, 0.5224, 0.7377], ["O", "1a", 0.5262, 0.2072, 0.4994], ["O", "1a", 0.7048, 0.6982, 0.1875], ["O", "1a", 0.7056, 0.9229, 0.9499], ["O", "1a", 0.7379, 0.5071, 0.4815], ["O", "1a", 0.7554, 0.4473, 0.956], ["O", "1a", 0.7687, 0.9986, 0.479], ["O", "1a", 0.7958, 0.242, 0.266], ["O", "1a", 0.9727, 0.4365, 0.6996], ["O", "1a", 0.9785, 0.7316, 0.9509], ["O", "1a", 0.9931, 0.2555, 0.9932]], "relaxed_in": "r²SCAN", "starting_structure": "a guess, made by putting other elements into another crystal's structure, and relaxing or resizing it with learned potentials"}, "ground_state": {"method": "r²SCAN", "program": "dft", "energy_above_hull_meV_per_atom": 24, "magnetic_order": "none"}, "run_times": {"this_property": ["r²SCAN single point with band energies, 5 runs (40 atoms, 3×3×3 k-mesh): from 57 s (bands at 50 k-points) to 3.7 min (bands at 320 k-points) on 16 vCPUs (AMD EPYC), summing to 14 min.", "BoltzTraP2, band interpolation and Boltzmann transport (40 atoms, 14 bands, 547 irreducible k-points): 8 s on 4 vCPUs (AMD EPYC).", "Together these used 3.7 vCPU-hours."]}}